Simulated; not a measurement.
{"series": "The slip by 1/3[2 0 -2 -1] on (0 1 -1 2) in corundum-type crystals", "what_changes": "the crystal", "about": "These values are gathered from the members' own records, and the series may have further members that aren't given here. A pair of members is compared in the methods that have both. The methods disagree on it if two put it in opposite orders, each by more than any stated margin, and it's otherwise too close to tell if one is within that margin. Signs are counted likewise. A percentage is null where the mean size is within the margin. Agreement between methods doesn't show that they're right.", "quantities": [{"quantity": "the highest energy on the straight path, in mJ/m²", "methods_and_checks": ["r²SCAN relaxed a member in the DFT code, with plane waves and PAW, and any other functional is a single point on that structure, scaled to its own volume but for HSE06 and TASK. The energy of slip hasn't been checked against measurements."], "members": [{"member": "Al2O3", "r2SCAN": 4491.0, "HSE06": 4396.0, "PBEsol": 4259.0, "LDA": 4568.0}, {"member": "Ga2O3", "note": "The free path has a cusp or a jump between two of its points, so its true top may lie between them.", "r2SCAN": 3517.0, "HSE06": 3456.0, "PBEsol": 3265.0, "LDA": 3556.0}], "agreement": {"margin": 5.0, "all methods": {"on_each_member's_sign": {"agree": 2, "disagree": 0}, "on_each_pair's_order": {"agree": 1, "disagree": 0}}, "HSE06 against r2SCAN": {"on_each_member's_sign": {"agree": 2, "disagree": 0}, "on_each_pair's_order": {"agree": 1, "disagree": 0}, "mean_difference": -78.0, "mean_absolute_difference_as_percent_of_the_mean_size": 1.9, "mean_absolute_difference_in_changes_between_members_as_percent_of_their_mean_size": 3.5}, "PBEsol against r2SCAN": {"on_each_member's_sign": {"agree": 2, "disagree": 0}, "on_each_pair's_order": {"agree": 1, "disagree": 0}, "mean_difference": -242.0, "mean_absolute_difference_as_percent_of_the_mean_size": 6.0, "mean_absolute_difference_in_changes_between_members_as_percent_of_their_mean_size": 2.1}, "LDA against r2SCAN": {"on_each_member's_sign": {"agree": 2, "disagree": 0}, "on_each_pair's_order": {"agree": 1, "disagree": 0}, "mean_difference": 58.0, "mean_absolute_difference_as_percent_of_the_mean_size": 1.4, "mean_absolute_difference_in_changes_between_members_as_percent_of_their_mean_size": 3.9}}}]}